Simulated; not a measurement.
{"material": "amorphous Si₅₁Al₄₉ oxynitride with 34% N", "family": "silicate, aluminate and oxynitride glasses", "design": {"Al": 49, "Mg": 0, "Sr": 0, "La": 0, "Y": 0, "Sc": 0, "Ta": 0, "Ti": 0, "nitrogen": 34}, "nominal_atomic_percent": {"Si": 20.4, "Al": 19.6, "O": 39.6, "N": 20.4}, "method": "One small cell of this glass, which a learned potential quenched from the melt. r²SCAN in the DFT code relaxed the atoms without spin, in a cell whose volume the potential had set, and HSE06 was run on the result. A gap lies between a cell's highest filled and lowest empty levels at Γ, so tail and defect states count. The formation energy is from the elements' crystals and O₂ and N₂ molecules, with no correction. The quench is many orders of magnitude faster than any real melt's, and the glass has no hydrogen or pores, so a deposited film may be denser or lighter. This composition may crystallise, unmix or lose nitrogen when it is really melted.", "check_against_measurements": "None of these values has been checked against measurements.", "atoms_in_the_cell": {"Al": 16, "N": 16, "O": 32, "Si": 16}, "shows_crystalline_order": false, "formation_energy_ev_per_atom": -2.338, "r2scan_gap_ev": 3.765, "hse06_gap_ev": 4.704, "relaxation": {"converged": true, "steps": 5, "energy_change_ev": -0.079, "largest_force_left_ev_per_angstrom": 0.028}, "structure_from_the_learned_potential": {"cubic_cell_side_angstrom": 9.853, "positions_angstrom": {"Al": [[7.343, 0.458, 4.411], [0.981, 0.401, 4.641], [2.438, 1.119, 7.31], [6.276, 8.761, 7.48], [9.34, 5.002, 3.509], [4.483, 6.548, 1.236], [7.778, 5.926, 1.428], [1.687, 5.21, 1.109], [9.621, 7.843, 3.841], [5.827, 1.64, 7.116], [3.726, 3.82, 7.186], [5.749, 7.619, 3.235], [3.813, 5.296, 4.814], [1.048, 3.079, 5.348], [0.14, 5.849, 8.614], [2.395, 1.243, 0.563]], "N": [[7.558, 1.281, 1.426], [1.932, 2.002, 8.818], [2.57, 9.277, 0.469], [0.476, 1.84, 1.256], [2.256, 4.362, 5.949], [6.003, 1.787, 8.96], [9.574, 9.031, 0.859], [1.18, 6.628, 7.272], [7.162, 2.927, 6.725], [9.22, 0.021, 3.525], [7.071, 2.318, 3.966], [0.977, 4.438, 2.571], [2.93, 2.522, 1.757], [7.198, 9.125, 9.116], [2.698, 6.729, 4.789], [5.613, 3.313, 1.438]], "O": [[6.159, 6.569, 1.793], [9.257, 3.641, 4.86], [1.286, 6.766, 0.345], [3.483, 5.116, 1.368], [7.003, 4.256, 9.222], [4.01, 7.668, 2.635], [1.36, 7.861, 2.659], [0.82, 4.364, 9.615], [8.954, 4.849, 7.613], [9.471, 8.473, 8.059], [4.269, 7.298, 9.608], [4.023, 2.056, 6.809], [7.237, 5.023, 5.096], [8.978, 2.511, 8.74], [6.555, 9.004, 3.655], [8.558, 6.665, 9.759], [7.983, 4.247, 2.236], [6.525, 7.127, 6.859], [0.341, 8.661, 5.486], [1.302, 2.091, 3.865], [4.365, 3.995, 8.822], [5.127, 9.708, 0.782], [2.108, 9.262, 7.333], [4.66, 9.305, 8.07], [0.165, 6.165, 4.747], [4.222, 4.108, 3.641], [8.712, 6.627, 2.785], [1.154, 1.5, 6.12], [4.845, 4.974, 6.305], [5.355, 6.541, 4.542], [6.577, 0.228, 6.21], [2.547, 9.494, 4.175]], "Si": [[4.095, 3.665, 2.116], [6.129, 5.952, 5.858], [1.496, 5.97, 5.754], [6.504, 0.562, 0.17], [2.735, 7.987, 3.682], [0.549, 2.685, 9.462], [1.381, 2.815, 2.424], [1.285, 8.289, 0.984], [8.632, 8.351, 9.437], [9.121, 0.579, 1.83], [7.615, 3.412, 5.186], [7.998, 3.64, 8.035], [7.056, 2.779, 2.286], [4.116, 8.899, 9.572], [0.881, 8.285, 7.046], [5.656, 3.33, 9.542]]}}, "structure_relaxed_by_dft": {"cubic_cell_side_angstrom": 9.853, "positions_angstrom": {"Al": [[7.335, 0.459, 4.41], [0.989, 0.405, 4.631], [2.439, 1.118, 7.297], [6.25, 8.756, 7.491], [9.355, 5.015, 3.508], [4.481, 6.555, 1.239], [7.781, 5.927, 1.412], [1.695, 5.19, 1.109], [9.618, 7.846, 3.832], [5.818, 1.636, 7.104], [3.714, 3.827, 7.18], [5.759, 7.616, 3.239], [3.82, 5.306, 4.802], [1.064, 3.078, 5.329], [0.127, 5.823, 8.598], [2.382, 1.232, 0.584]], "N": [[7.556, 1.275, 1.425], [1.929, 1.97, 8.822], [2.559, 9.265, 0.467], [0.483, 1.826, 1.262], [2.247, 4.375, 5.945], [5.993, 1.787, 8.945], [9.561, 9.013, 0.876], [1.156, 6.642, 7.271], [7.156, 2.923, 6.725], [9.233, 0.034, 3.525], [7.083, 2.325, 3.963], [0.988, 4.439, 2.586], [2.925, 2.536, 1.749], [7.175, 9.105, 9.133], [2.704, 6.747, 4.803], [5.611, 3.3, 1.439]], "O": [[6.158, 6.561, 1.795], [9.262, 3.649, 4.854], [1.311, 6.762, 0.368], [3.495, 5.116, 1.388], [6.99, 4.252, 9.221], [4.022, 7.683, 2.646], [1.361, 7.864, 2.68], [0.818, 4.352, 9.613], [8.945, 4.822, 7.61], [9.483, 8.53, 8.063], [4.295, 7.309, 9.612], [4.018, 2.068, 6.806], [7.245, 5.034, 5.112], [8.969, 2.496, 8.757], [6.61, 8.972, 3.654], [8.577, 6.663, 9.732], [7.997, 4.237, 2.21], [6.531, 7.137, 6.842], [0.348, 8.654, 5.475], [1.292, 2.086, 3.855], [4.358, 3.986, 8.815], [5.097, 9.759, 0.777], [2.111, 9.265, 7.306], [4.64, 9.318, 8.076], [0.17, 6.171, 4.744], [4.224, 4.087, 3.662], [8.703, 6.622, 2.783], [1.141, 1.509, 6.12], [4.842, 4.983, 6.308], [5.352, 6.53, 4.533], [6.568, 0.222, 6.22], [2.562, 9.514, 4.165]], "Si": [[4.1, 3.657, 2.137], [6.121, 5.959, 5.854], [1.502, 5.979, 5.76], [6.496, 0.569, 0.162], [2.742, 8.001, 3.694], [0.55, 2.662, 9.454], [1.383, 2.814, 2.423], [1.286, 8.283, 1.005], [8.631, 8.366, 9.425], [9.12, 0.573, 1.83], [7.624, 3.421, 5.193], [7.988, 3.616, 8.049], [7.064, 2.773, 2.283], [4.116, 8.905, 9.583], [0.877, 8.301, 7.041], [5.644, 3.322, 9.54]]}}, "run_times": ["a learned potential's quench at 7 K/ps in LAMMPS, 4 melts to a run, 4 runs (400 atoms): 4,564 to 4,688 s each on 4 vCPUs (AMD EPYC).", "a learned potential's quench of 6 small cells in LAMMPS (80 atoms): 306 s on 4 vCPUs (AMD EPYC).", "r²SCAN relaxation, 6 runs (80 atoms): 15 to 77 s each on 16 vCPUs (AMD EPYC, Intel Xeon).", "r²SCAN single point, 6 runs (80 atoms): 5 to 12 s each on 16 vCPUs (AMD EPYC, Intel Xeon).", "HSE06 single point, 6 runs (80 atoms): 11 to 23 s each on 16 vCPUs (AMD EPYC, Intel Xeon)."]}